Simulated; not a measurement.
{"series": "RhSi (MnP type) with any excess held in solution", "what_changes": "the composition", "about": "These values are gathered from the members' own records, and the series may have further members that aren't given here. A pair of members is compared in the methods that have both. The methods disagree on it if two put it in opposite orders, each by more than any stated margin, and it's otherwise too close to tell if one is within that margin. Signs are counted likewise. A percentage is null where the mean size is within the margin. Agreement between methods doesn't show that they're right.", "quantities": [{"quantity": "the activation energy for carrying Rh through the bulk, in the direction where it's least, in eV", "methods_and_checks": ["Plane-wave DFT, on the structures of each member's meta-GGA, which began from a learned potential's search. PBEsol and RPBE are single points. An activation energy is the slope of the net transport's Arrhenius plot at 300 °C, with dilute defects in equilibrium, and includes their formation. In a compound a tracer's can be lower. This method missed its lab check. The main method differed from the measured values of 12 energies of vacancies' formation and migration by 12% on average; 5 elements' activation energies of self-diffusion by 3% on average; 5 elements' diffusion coefficients at high temperatures by a factor of 6.9 on average (all too low); 7 tracers' activation energies in compounds by 27% on average (5 too high); and 4 tracers' diffusion coefficients in compounds by a factor of 110 on average (all too low). Those are in Al, Co, Cu, Mo, MoSi2, Ni2Si, Ni3Al, NiAl, TiAl and W, and we found no firm value for Ru, Rh or Ir. Only the compounds' tracers were outside our limits. Compounds were taken as exactly stoichiometric, though a slight excess of one element can move their energies by more than these misses."], "members": [{"member": "0.2 at.% more Si", "note": "For the Si antisite with a vacancy: The potential's search left paths untried or unsettled that might be lower.", "r²SCAN": 2.84, "PBEsol": 2.93, "RPBE": 2.54}, {"member": "stoichiometric", "note": "For the Rh vacancy: The potential's search left paths untried or unsettled that might be lower.", "r²SCAN": 4.21, "PBEsol": 4.03, "RPBE": 3.88}, {"member": "0.2 at.% more Rh", "note": "For the Rh antisite with a vacancy: The potential's search left paths untried or unsettled that might be lower.", "r²SCAN": 0.83, "PBEsol": 1.1, "RPBE": 0.74}], "agreement": {"margin": 0.05, "all methods": {"on_each_member's_sign": {"agree": 3, "disagree": 0}, "on_each_pair's_order": {"agree": 3, "disagree": 0}}, "PBEsol against r²SCAN": {"on_each_member's_sign": {"agree": 3, "disagree": 0}, "on_each_pair's_order": {"agree": 3, "disagree": 0}, "mean_difference": 0.06, "mean_absolute_difference_as_percent_of_the_mean_size": 6.9, "mean_absolute_difference_in_changes_between_members_as_percent_of_their_mean_size": 13.3}, "RPBE against r²SCAN": {"on_each_member's_sign": {"agree": 3, "disagree": 0}, "on_each_pair's_order": {"agree": 3, "disagree": 0}, "mean_difference": -0.24, "mean_absolute_difference_as_percent_of_the_mean_size": 9.1, "mean_absolute_difference_in_changes_between_members_as_percent_of_their_mean_size": 7.1}}}, {"quantity": "the activation energy for carrying Si through the bulk, in the direction where it's least, in eV", "methods_and_checks": ["Plane-wave DFT, on the structures of each member's meta-GGA, which began from a learned potential's search. PBEsol and RPBE are single points. An activation energy is the slope of the net transport's Arrhenius plot at 300 °C, with dilute defects in equilibrium, and includes their formation. In a compound a tracer's can be lower. This method missed its lab check. The main method differed from the measured values of 12 energies of vacancies' formation and migration by 12% on average; 5 elements' activation energies of self-diffusion by 3% on average; 5 elements' diffusion coefficients at high temperatures by a factor of 6.9 on average (all too low); 7 tracers' activation energies in compounds by 27% on average (5 too high); and 4 tracers' diffusion coefficients in compounds by a factor of 110 on average (all too low). Those are in Al, Co, Cu, Mo, MoSi2, Ni2Si, Ni3Al, NiAl, TiAl and W, and we found no firm value for Ru, Rh or Ir. Only the compounds' tracers were outside our limits. Compounds were taken as exactly stoichiometric, though a slight excess of one element can move their energies by more than these misses."], "members": [{"member": "0.2 at.% more Si", "note": "For the Si antisite with a vacancy: The potential's search left paths untried or unsettled that might be lower.", "r²SCAN": 1.92, "PBEsol": 1.96, "RPBE": 1.81}, {"member": "stoichiometric", "note": "For the Rh vacancy: The potential's search left paths untried or unsettled that might be lower.", "r²SCAN": 3.05, "PBEsol": 3.14, "RPBE": 2.79}, {"member": "0.2 at.% more Rh", "note": "For the Rh antisite with a vacancy: The potential's search left paths untried or unsettled that might be lower.", "r²SCAN": 0.83, "PBEsol": 1.11, "RPBE": 0.74}], "agreement": {"margin": 0.05, "all methods": {"on_each_member's_sign": {"agree": 3, "disagree": 0}, "on_each_pair's_order": {"agree": 3, "disagree": 0}}, "PBEsol against r²SCAN": {"on_each_member's_sign": {"agree": 3, "disagree": 0}, "on_each_pair's_order": {"agree": 3, "disagree": 0}, "mean_difference": 0.137, "mean_absolute_difference_as_percent_of_the_mean_size": 7.1, "mean_absolute_difference_in_changes_between_members_as_percent_of_their_mean_size": 10.8}, "RPBE against r²SCAN": {"on_each_member's_sign": {"agree": 3, "disagree": 0}, "on_each_pair's_order": {"agree": 3, "disagree": 0}, "mean_difference": -0.153, "mean_absolute_difference_as_percent_of_the_mean_size": 7.9, "mean_absolute_difference_in_changes_between_members_as_percent_of_their_mean_size": 7.7}}}, {"quantity": "the activation energy for carrying whole formula units through the bulk, in the direction where it's least, in eV", "methods_and_checks": ["Plane-wave DFT, on the structures of each member's meta-GGA, which began from a learned potential's search. PBEsol and RPBE are single points. An activation energy is the slope of the net transport's Arrhenius plot at 300 °C, with dilute defects in equilibrium, and includes their formation. In a compound a tracer's can be lower. This method missed its lab check. The main method differed from the measured values of 12 energies of vacancies' formation and migration by 12% on average; 5 elements' activation energies of self-diffusion by 3% on average; 5 elements' diffusion coefficients at high temperatures by a factor of 6.9 on average (all too low); 7 tracers' activation energies in compounds by 27% on average (5 too high); and 4 tracers' diffusion coefficients in compounds by a factor of 110 on average (all too low). Those are in Al, Co, Cu, Mo, MoSi2, Ni2Si, Ni3Al, NiAl, TiAl and W, and we found no firm value for Ru, Rh or Ir. Only the compounds' tracers were outside our limits. Compounds were taken as exactly stoichiometric, though a slight excess of one element can move their energies by more than these misses."], "members": [{"member": "0.2 at.% more Si", "note": "For the Si antisite with a vacancy: The potential's search left paths untried or unsettled that might be lower.", "r²SCAN": 2.84, "PBEsol": 2.93, "RPBE": 2.54}, {"member": "stoichiometric", "note": "For the Rh vacancy: The potential's search left paths untried or unsettled that might be lower.", "r²SCAN": 4.21, "PBEsol": 4.03, "RPBE": 3.88}, {"member": "0.2 at.% more Rh", "note": "For the Rh antisite with a vacancy: The potential's search left paths untried or unsettled that might be lower.", "r²SCAN": 1.43, "PBEsol": 1.62, "RPBE": 1.28}], "agreement": {"margin": 0.05, "all methods": {"on_each_member's_sign": {"agree": 3, "disagree": 0}, "on_each_pair's_order": {"agree": 3, "disagree": 0}}, "PBEsol against r²SCAN": {"on_each_member's_sign": {"agree": 3, "disagree": 0}, "on_each_pair's_order": {"agree": 3, "disagree": 0}, "mean_difference": 0.0333, "mean_absolute_difference_as_percent_of_the_mean_size": 5.4, "mean_absolute_difference_in_changes_between_members_as_percent_of_their_mean_size": 13.3}, "RPBE against r²SCAN": {"on_each_member's_sign": {"agree": 3, "disagree": 0}, "on_each_pair's_order": {"agree": 3, "disagree": 0}, "mean_difference": -0.26, "mean_absolute_difference_as_percent_of_the_mean_size": 9.2, "mean_absolute_difference_in_changes_between_members_as_percent_of_their_mean_size": 6.5}}}]}